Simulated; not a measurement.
{"formula": "Pd16Se7", "space_group": "I-43m", "property": "plasma frequency and Fermi velocity", "method": {"name": "r²SCAN", "program": "The DFT code and BoltzTraP2 26.3.1", "known_error": "In our tests on 28 metals, its plasma frequencies missed the measured ones by 13% in the median and were mostly too high, most of all in the magnets Fe and FeSn, at 1.7 and 2.6 times the measured."}, "notes": ["BoltzTraP2 interpolated the bands from 364 irreducible k-points. The sums over the Fermi surface are at 300 K, without spin–orbit coupling. The plasma frequency is Drude's, unscreened. All electrons are taken to have one mean free path λ, which isn't calculated. Correlations that make electrons heavier are left out."], "structure": {"cell": {"a": 9.256}, "sites": [["Pd", "8c", 0.1246, 0.1246, 0.1246], ["Pd", "24g", 0.1726, 0.1726, 0.4208], ["Se", "6b", 0, 0.5, 0.5], ["Se", "8c", 0.3504, 0.3504, 0.3504]], "relaxed_in": "r²SCAN", "starting_structure": "a guess, made by putting other elements into another crystal's structure, and relaxing or resizing it with learned potentials"}, "values": {"plasma_frequency_eV": 1.99, "rms_fermi_velocity_1e5_m_per_s": 1.95, "resistivity_times_mean_free_path_1e-16_ohm_m2": 26.1}, "ground_state": {"method": "r²SCAN", "program": "dft", "energy_above_hull_meV_per_atom": 22, "magnetic_order": "none"}, "notes_on_the_results": {"notes": ["On their own k-mesh, these sums have 0.69 states per eV and atom at the Fermi level."]}, "run_times": {"this_property": ["r²SCAN single point with band energies, 9 runs (23 atoms, 5×5×5 k-mesh): from 18 s (bands at 16 k-points) to 2.9 min (bands at 364 k-points) on 16 vCPUs (AMD EPYC), summing to 15 min.", "BoltzTraP2, band interpolation and Boltzmann transport, 5 runs (23 atoms): from 3 s (9 bands, 16 irreducible k-points) to 8 s (11 bands, 364 irreducible k-points) on 4 vCPUs (AMD EPYC), summing to 22 s.", "Together these used 4.0 vCPU-hours."]}}